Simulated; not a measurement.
{"property": "local vibrational modes of a defect", "host": "α-quartz SiO₂", "formula": "SiO2", "defect": "Mg on a site of Si paired with P on a site of Si", "symbol": "Mg_Si–P_Si", "charge": "-1", "space_group_of_the_host": "P3_221", "series": ["Local modes of P on a site of Si paired with another defect, in α-quartz SiO₂", "Local modes of Mg_Si–P_Si in α-quartz SiO₂, by charge", "Local modes of Mg_Si–P_Si(-1) across hosts"], "method": "Every value is calculated by DFT, and not measured, in the plane-wave PAW program VASP 6.6.1, and is in the meta-GGA r²SCAN unless it's under another method's name. The cell has 72 sites, on the lattice of r²SCAN in our DFT code, with one mean-value k-point, a cutoff of 500 eV and the PAW files Mg, O_GW_new, P_GW and Si. Its charge has a uniform background, and its forces no correction for that. Each run began with a rough one in PBEsol, from neutral atoms, whose mismatch in charge can set off a BRMIX warning there. The form and spin that it starts from were the lowest at this charge in HSE06, in a search of many sites, shapes and spins in our DFT code, on an earlier build, in which this charge is stable for some Fermi levels. That leaves out states whose carrier spreads into the host's bands. Such a search misses a lower form in about 4% of cases. r²SCAN relaxed that start, and moved the light atom (P#1) by ±0.02 Å along three axes. The other force constants began as the perfect supercell's in r²SCAN, with guessed springs for new bonds. Those that a local mode needs were then calculated, by further moves along it, until at least 95% of it lay along calculated moves. That analysis is by our own code. To compare methods, the screened hybrid HSE06 and the GGAs PBEsol and RPBE were each set to relax the defect in that cell, and to move it there along the highest of those modes, up to three (only the highest of a degenerate set), allowing for a small change in their shape. All keep that one lattice. Each method's own would change its values. There is no dispersion term, spin–orbit coupling, temperature or zero-point expansion of the lattice.", "lab_check": "For modes of heavier atoms, r²SCAN passed a check against 45 measured lines in semiconductors, with none in an oxide. It found no mode for one. Its harmonic values of the rest were 2.0% off on average and 9% at worst, and its changes between defects in one host were 8% off, with the right sign in 269 of the 270 that were over 3%. HSE06 was about 2% off, and PBEsol and RPBE 3 to 4% too low. Over both H and heavier atoms, 45 isotope shifts were 4.6% off. Most of the measured lines were read in abstracts, reviews and tables, and no mode in a gap of the host's bands was among them.", "known_error": "In 95 defects in oxides, nitrides and other crystals with wide gaps, a cell of about twice this size changed local modes by 0.5% on average and 2.6% at most, but for one that relaxed otherwise. A 2×2×2 k-mesh changed those of about 120 defects by 0.2% on average and 3% at most. Harder PAW files at 950 eV changed 115 defects' modes by 0.5% on average and 7% at most. Moving every atom changed three defects' by at most 0.2%. A mode near a band's edge can count as local in one cell and not in another, and one can be missed if it's weakly localised, above all in a gap, or if it lies mostly on a displaced neighbour. Under 1,000 cm⁻¹ HSE06's values, which come from its forces, are now and then rough. ", "definitions": "A local mode here lies outside the perfect crystal's phonon bands (over 1% above their top, or in a gap and 2.5% clear of them), and has at least 30% of its kinetic energy on the light atoms and their neighbours. The defect's other atoms may have modes of their own, which are given apart, and only where they were calculated and lie over 2% above the bands. The point group is that of the atoms within about 3 Å of the defect, to 0.05 Å. Modes that it makes degenerate are given as one, at their mean, since the cell's shape and its k-points can split them, and can lower the point group too. Wavenumbers are harmonic unless they're called anharmonic, and are for each element's commonest isotope. Whether a mode shows in infrared absorption or Raman scattering isn't calculated. A light atom's force constants and own wavenumbers are with every other atom held, along its three principal axes, and aren't lines of a spectrum. Its quartiles are those of the wavenumbers among which its kinetic energy along that axis is shared once all atoms move. Inside the host's bands these are rough, since they rest mostly on the perfect crystal's force constants, and are no sharp lines. A small v is a vacancy.", "structure_in_r²SCAN": {"shape": "One P lies on a 4-fold site of Si, with 4 O at 1.47 to 1.56 Å. One Mg lies on a 4-fold site of Si, with 4 O at 1.86 to 1.97 Å. Those two atoms are 3.22 Å apart.", "point_group": "C1", "atoms_Å": {"P#1": "0.000 0.000 0.000", "O#2": "-0.463 1.304 -0.493", "O#3": "1.408 0.141 0.629", "O#4": "0.108 -1.087 -1.109", "O#5": "-0.938 -0.599 1.098", "Mg#6": "-1.607 2.011 -1.927", "O#7": "-2.904 -1.636 2.441"}, "largest_force_left_eV/Å": 0.004}, "electrons_in_r²SCAN": {"net_spin_μB": 0, "least_gap_within_one_spin_at_the_k_point_eV": 5.77, "energies_of_other_net_spins_above_it_unrelaxed_eV": {"2 μB": 6.25}}, "top_of_the_host's_phonon_bands_in_r²SCAN": "1226 cm⁻¹, from the force constants of a perfect cell of 144 sites. Those lack the long-range field of the longest longitudinal optical waves, which may lie higher, or in a gap. Without that field a gap among the optical bands can also close, and a mode in it then isn't listed.", "local_modes": [{"r²SCAN_wavenumber_cm⁻¹": 1293, "degeneracy": 1, "lies": "5% above the host's phonon bands, but so near them that the longest longitudinal optical waves, which the cell lacks, may reach it", "motion": "It mainly stretches O#2–P#1.", "shares_of_its_kinetic_energy": {"O#2": 0.53, "P#1": 0.36}, "moves_for_a_longest_of_1": {"P#1": "0.22 -0.52 0.20", "O#2": "-0.34 0.86 -0.38", "O#3": "-0.13 0.01 -0.08", "O#4": "-0.04 0.13 0.09", "O#5": "0.04 0.05 -0.07"}, "changes_of_bonds_with_those_moves": {"P#1–O#2": 1.59, "P#1–O#3": -0.38, "P#1–O#4": -0.4, "P#1–O#5": -0.29}, "direction_of_P#1's_move": "71° from the c axis", "isotopes_in_r²SCAN": [{"change": "¹⁸O in place of ¹⁶O at O#2", "wavenumber_cm⁻¹": 1259, "shift_cm⁻¹": -34.6}], "by_method_cm⁻¹": {"r²SCAN": 1293, "HSE06": 1311, "PBEsol": 1264, "RPBE": 1248}, "methods'_range_as_%_of_their_mean": 4.9}, {"r²SCAN_wavenumber_cm⁻¹": 1021, "degeneracy": 1, "lies": "in the gap between the host's phonon bands, from 861 to 1062 cm⁻¹", "motion": "It mainly stretches O#5–P#1.", "shares_of_its_kinetic_energy": {"O#5": 0.39, "P#1": 0.14, "O#4": 0.12, "O#7": 0.07}, "moves_for_a_longest_of_1": {"P#1": "0.27 -0.02 -0.33", "O#3": "-0.07 0.01 -0.08", "O#4": "-0.13 0.40 0.34", "O#5": "-0.76 -0.20 0.62", "O#7": "-0.16 -0.31 0.24"}, "changes_of_bonds_with_those_moves": {"P#1–O#3": -0.2, "P#1–O#4": -0.8, "P#1–O#5": 1.35}, "isotopes_in_r²SCAN": [{"change": "¹⁸O in place of ¹⁶O at O#5", "wavenumber_cm⁻¹": 992, "shift_cm⁻¹": -28.3}], "by_method_cm⁻¹": {"r²SCAN": 1021, "HSE06": 1038, "PBEsol": 996, "RPBE": 970}, "methods'_range_as_%_of_their_mean": 6.8}], "light_atoms_in_r²SCAN": [{"atom": "P#1", "neighbours_Å": {"O#2": 1.469, "O#3": 1.549, "O#4": 1.556, "O#5": 1.563}, "principal_axes": [{"axis": "-0.40 0.86 -0.32", "force_constant_eV/Å²": 87.1, "own_wavenumber_cm⁻¹": 875, "quartiles_cm⁻¹": [310, 650, 1290]}, {"axis": "0.92 0.35 -0.20", "force_constant_eV/Å²": 56.9, "own_wavenumber_cm⁻¹": 707, "quartiles_cm⁻¹": [310, 650, 830]}, {"axis": "0.07 0.37 0.93", "force_constant_eV/Å²": 55.9, "own_wavenumber_cm⁻¹": 700, "quartiles_cm⁻¹": [320, 690, 810]}]}], "bonds_by_method_Å": {"P#1–O#2": {"r²SCAN": 1.469, "HSE06": 1.466, "PBEsol": 1.479, "RPBE": 1.485}}, "host_crystal": {"primitive_cell_Å": ["4.9192 0.0000 0.0000", "-2.4596 4.2602 0.0000", "0.0000 0.0000 5.4160"], "supercell_matrices": {"72 sites": [[-1, -2, -1], [1, 2, -1], [2, 0, -1]]}}, "run_times": ["r²SCAN relaxation, force constants and local modes, in VASP, in the small cell (72 atoms): 3,382 s on 16 vCPUs (AMD EPYC).", "HSE06 relaxation and displacements, in VASP, in the small cell (72 atoms): 2,770 s on 16 vCPUs (AMD EPYC).", "PBEsol relaxation and displacements, in VASP, in the small cell (72 atoms): 358 s on 16 vCPUs (AMD EPYC).", "RPBE relaxation and displacements, in VASP, in the small cell (72 atoms): 591 s on 16 vCPUs (AMD EPYC).", "r²SCAN single point at another spin, in VASP, in the small cell (72 atoms): 279 s on 16 vCPUs (AMD EPYC)."]}